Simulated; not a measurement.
{"material": "amorphous Si₆₁Y₂₄Ta₈Ti₇ oxide", "family": "silicate, aluminate and oxynitride glasses", "design": {"Al": 0, "Mg": 0, "Sr": 0, "La": 0, "Y": 24, "Sc": 0, "Ta": 8, "Ti": 7, "nitrogen": 0}, "nominal_atomic_percent": {"Si": 20.89, "Y": 8.22, "Ta": 2.74, "Ti": 2.4, "O": 65.75}, "method": "One small cell of this glass, which a learned potential quenched from the melt. r²SCAN in the DFT code relaxed the atoms without spin, in a cell whose volume the potential had set, and HSE06 was run on the result. A gap lies between a cell's highest filled and lowest empty levels at Γ, so tail and defect states count. The formation energy is from the elements' crystals and O₂ and N₂ molecules, with no correction. The quench is many orders of magnitude faster than any real melt's, and the glass has no hydrogen or pores, so a deposited film may be denser or lighter. This composition may crystallise or unmix when it is really melted.", "check_against_measurements": "None of these values has been checked against measurements.", "atoms_in_the_cell": {"O": 53, "Si": 16, "Ta": 2, "Ti": 2, "Y": 8}, "shows_crystalline_order": false, "formation_energy_ev_per_atom": -3.169, "r2scan_gap_ev": 3.459, "hse06_gap_ev": 4.725, "relaxation": {"converged": true, "steps": 14, "energy_change_ev": -0.191, "largest_force_left_ev_per_angstrom": 0.05}, "structure_from_the_learned_potential": {"cubic_cell_side_angstrom": 10.554, "positions_angstrom": {"O": [[2.167, 8.462, 4.981], [1.438, 5.93, 5.294], [9.531, 1.275, 5.982], [2.248, 3.458, 4.503], [10.313, 3.89, 5.496], [0.382, 9.708, 8.06], [5.042, 3.497, 5.825], [5.4, 0.916, 3.223], [0.262, 4.817, 3.23], [9.318, 7.67, 7.287], [1.654, 0.468, 0.734], [5.987, 7.604, 7.001], [2.548, 10.488, 3.213], [4.486, 7.214, 1.394], [3.903, 10.256, 8.308], [5.457, 0.549, 5.631], [6.365, 1.887, 7.726], [5.113, 4.441, 1.389], [8.197, 3.248, 9.107], [4.208, 10.134, 1.245], [1.932, 4.986, 8.334], [0.261, 3.904, 0.719], [6.725, 8.794, 0.992], [7.459, 2.123, 4.378], [2.216, 8.49, 1.414], [9.116, 10.397, 1.828], [2.083, 5.862, 1.627], [7.886, 3.991, 1.595], [6.67, 5.175, 3.487], [3.007, 3.701, 10.299], [5.47, 2.996, 9.767], [1.005, 2.487, 8.721], [2.604, 7.243, 7.255], [8.013, 5.551, 6.005], [7.629, 6.253, 8.612], [5.564, 7.461, 9.578], [9.878, 2.105, 3.158], [2.266, 0.494, 5.709], [7.06, 10.408, 9.161], [0.202, 10.004, 4.283], [5.392, 5.195, 7.884], [6.525, 0.993, 0.789], [3.355, 2.748, 7.851], [6.888, 6.215, 0.91], [4.167, 2.109, 1.413], [0.595, 7.228, 9.023], [9.157, 8.723, 9.807], [9.728, 5.093, 8.054], [7.637, 10.181, 4.318], [9.973, 6.242, 1.166], [8.897, 1.137, 10.175], [2.94, 6.864, 9.904], [3.982, 6.588, 5.023]], "Si": [[5.157, 0.831, 1.602], [6.583, 4.917, 1.891], [1.04, 4.485, 4.68], [2.594, 10.057, 1.594], [10.142, 8.412, 8.522], [2.017, 6.59, 8.615], [2.278, 3.513, 8.853], [4.436, 3.345, 0.412], [5.876, 7.485, 0.621], [1.79, 9.956, 4.585], [6.51, 0.795, 4.442], [6.064, 6.644, 8.285], [8.737, 6.136, 7.331], [2.909, 7.095, 0.958], [2.583, 7.032, 5.62], [0.562, 5.236, 1.646]], "Ta": [[9.302, 0.667, 4.265], [8.129, 9.953, 0.294]], "Ti": [[5.163, 3.264, 7.636], [7.113, 1.814, 9.496]], "Y": [[2.049, 0.451, 7.998], [5.77, 5.646, 5.466], [10.452, 1.701, 1.021], [3.706, 1.957, 4.778], [9.719, 2.962, 7.449], [8.665, 3.949, 3.872], [5.731, 9.897, 7.521], [8.863, 5.09, 10.291]]}}, "structure_relaxed_by_dft": {"cubic_cell_side_angstrom": 10.554, "positions_angstrom": {"O": [[2.122, 8.519, 5.098], [1.399, 5.976, 5.327], [9.508, 1.276, 6.063], [2.247, 3.539, 4.472], [10.324, 3.902, 5.5], [0.394, 9.697, 8.015], [5.072, 3.531, 5.797], [5.411, 1.058, 3.177], [0.215, 4.864, 3.241], [9.307, 7.662, 7.266], [1.652, 0.428, 0.816], [5.996, 7.625, 6.988], [2.551, 10.458, 3.269], [4.478, 7.162, 1.404], [3.927, 10.217, 8.294], [5.369, 0.605, 5.585], [6.361, 1.895, 7.7], [5.099, 4.359, 1.461], [8.232, 3.193, 9.042], [4.217, 10.075, 1.33], [1.928, 4.987, 8.307], [0.241, 3.84, 0.794], [6.729, 8.735, 0.958], [7.463, 2.154, 4.453], [2.204, 8.446, 1.459], [9.109, 10.354, 1.803], [2.077, 5.815, 1.638], [7.874, 3.956, 1.616], [6.662, 5.182, 3.49], [3.081, 3.751, 10.241], [5.569, 3.06, 9.75], [1.093, 2.484, 8.698], [2.66, 7.237, 7.283], [8.013, 5.527, 6.004], [7.627, 6.245, 8.603], [5.53, 7.417, 9.566], [9.821, 2.088, 3.244], [2.238, 0.57, 5.716], [7.077, 10.444, 9.091], [0.174, 10.052, 4.303], [5.402, 5.223, 7.808], [6.562, 0.919, 0.777], [3.428, 2.758, 7.819], [6.853, 6.153, 0.898], [4.161, 2.019, 1.222], [0.603, 7.235, 8.998], [9.173, 8.747, 9.768], [9.735, 5.097, 8.062], [7.573, 10.232, 4.353], [10.002, 6.23, 1.086], [8.891, 1.107, 10.186], [2.924, 6.842, 9.926], [3.937, 6.631, 4.998]], "Si": [[5.168, 0.802, 1.569], [6.573, 4.875, 1.91], [1.018, 4.542, 4.677], [2.603, 10.008, 1.654], [10.15, 8.408, 8.483], [2.02, 6.588, 8.616], [2.346, 3.526, 8.811], [4.486, 3.337, 0.367], [5.857, 7.442, 0.601], [1.756, 9.992, 4.634], [6.466, 0.868, 4.437], [6.074, 6.654, 8.264], [8.74, 6.125, 7.323], [2.894, 7.057, 0.979], [2.562, 7.061, 5.652], [0.542, 5.218, 1.642]], "Ta": [[9.259, 0.682, 4.369], [8.137, 9.93, 0.286]], "Ti": [[5.228, 3.297, 7.597], [7.137, 1.783, 9.481]], "Y": [[2.076, 0.42, 7.988], [5.744, 5.728, 5.447], [10.423, 1.632, 1.119], [3.667, 2.023, 4.775], [9.811, 2.988, 7.483], [8.637, 3.984, 3.93], [5.735, 9.929, 7.451], [8.834, 5.057, 10.302]]}}, "run_times": ["a learned potential's quench at 7 K/ps in LAMMPS, 4 melts to a run, 4 runs (400 atoms): 4,087 to 4,339 s each on 4 vCPUs (AMD EPYC).", "a learned potential's quench of 6 small cells in LAMMPS (79 atoms): 238 s on 4 vCPUs (AMD EPYC).", "r²SCAN relaxation, 6 runs (79 to 82 atoms): 67 to 115 s each on 16 vCPUs (AMD EPYC).", "r²SCAN single point, 6 runs (79 to 82 atoms): 7 to 21 s each on 16 vCPUs (AMD EPYC, Intel Xeon).", "HSE06 single point, 6 runs (79 to 82 atoms): 16 to 23 s each on 16 vCPUs (AMD EPYC, Intel Xeon)."]}